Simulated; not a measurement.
{"property": "nucleation of a metal on a surface: a small cluster, flat against heaped", "metal": "Ru", "atoms": 4, "substrate": "bare cubic TaN(100), distorted", "series": ["Ru clusters on bare cubic TaN(100), distorted, by the number of atoms", "Clusters of 4 atoms on bare cubic TaN(100), distorted, by the metal", "Clusters of 4 Ru atoms, by the substrate"], "slab": "The slab was cut from the bulk crystal, with 3 atomic layers. The lowest is held at the bulk's places. Its cell has 96 atoms. Real cubic TaN has vacancies. This perfect, thin slab distorts, which in r²SCAN+rVV10 lifts one top N in four and lowers the energy by about 0.17 eV for each top Ta. That pattern is this cell's, not a measured one, and another functional or an adsorbate can change it. ", "method": "Plane-wave PAW DFT, with a dipole correction, a 3×3 k-mesh and 0.15 eV of Gaussian smearing, from which the energies are extrapolated to none. PBEsol (cutoff 510 eV) chose the structures. r²SCAN+rVV10 (510 eV) and RPBE (510 eV) relaxed those again wherever they give a value, with no wider search. All are on r²SCAN+rVV10's lattice. In the DFT code each final energy had a search for lower electronic states with collinear spins, which doesn't try every magnetic order. There is no spin–orbit, zero-point or thermal term, and no vibrations were calculated. The free atom is in each method's lowest state, which needn't be the real atom's.", "search": "The learned potentials PET-MAD-S v1.6.0 and PET-OMat-S v1.0.0 (with D3) and a third one relaxed 450 random, grown and altered starts, and any that split or came within 4.3 Å of its periodic image was dropped. PBEsol at 450 eV on a 2×2 k-mesh shifted off Γ began to relax 22 of their low structures, and went on with 9, of which 2 had the full settings. A potential also chose some of the relaxations' steps, but every structure here ends on DFT's own forces (at most 0.06 eV/Å, or 0.08 in the other relaxed methods).", "definitions": "A cluster is heaped if an atom sits on top of others, or stands over 1.2 Å above one and clearly further from the slab, so an upright one counts. Any other is called flat, and can be tilted, puckered or even three-dimensional. Either may be a saddle. One under which a bond of the slab has parted counts apart, as reacted. Reactions, alloying and defects weren't searched for. But for their difference, the energies are of the lower of flat and heaped, and a positive binding is a gain.", "known_errors": "This method missed our own marks against measurements. In r²SCAN+rVV10, dimers' binding on metals had a median error of 47% (0.09 eV; always guessing the measured median gives 34%), too strong in 6 of 14, with the right sign in 10 of 11 changes over 0.1 eV. Lone atoms' binding, nearly all on metals, had a median error of 26% (0.53 eV; always guessing the measured median gives 15%), too strong in 21 of 26, with the right sign in 48 of 62 changes over 0.1 eV. Whether the flat cluster of six is the lower gave the observed wetting in 50 of 59 pairs, and wrongly said 'wets' in 9 and 'does not wet' in 0, while guessing that metals alone are wetted gets 50. No nitride, silica or passivated face was among these. A search of twice the effort from another seed, on 25 random pairs of this sort, ended over 0.1 eV lower for 8 of 129 structures and as much higher for 1 (by at most 1.2 eV, or 11% of that one's binding against free atoms). It found 6 forms that the first hadn't, and missed 3. With a denser mesh (and a metal one layer thicker) or a wider sheet, the binding per atom of 12 clusters of four against free atoms moved by at most 0.09 eV (2%). Heaped less flat moved by at most 0.11 eV (10% of its mean size), but for one case whose new search missed the lowest heap, by 2.0 eV.", "doubts": ["Some of these results are doubtful; see the notes after them."], "energies_eV": {"heaped less flat, for the whole cluster (positive if flat is lower)": {"PBEsol": 0.27}, "binding per atom, against lone adatoms": {"PBEsol": 0.56, "r²SCAN+rVV10": 0.53, "RPBE": 0.59}, "binding of the last atom, against a lone adatom": {"PBEsol": 0.71, "r²SCAN+rVV10": 0.84}, "energy per atom over the bulk metal": {"PBEsol": 1.78, "r²SCAN+rVV10": 1.65, "RPBE": 1.44}, "binding per atom, against free atoms": {"PBEsol": 5.99, "r²SCAN+rVV10": 5.02, "RPBE": 4.54}, "binding against two clusters, of 2 and 2 atoms": {"PBEsol": 0.99}}, "agreement_on_the_sign": {"binding per atom, against lone adatoms": "all 3 methods agree"}, "changes_of_form": ["In r²SCAN+rVV10 the heaped cluster pulled atoms of this thin slab's middle layer off the held one, so its energy there isn't used.", "In RPBE the heaped cluster pulled atoms of this thin slab's middle layer off the held one, so its energy there isn't used."], "structures_in_PBEsol": {"surface_cell_ang": [[12.41, 0.0], [0.0, 12.41]], "flat": {"shape": "planar", "raised_atoms": 0, "distances_between_neighbours_ang": [2.39, 2.61, 2.61, 2.62, 2.62], "each_atom's_nearest_in_the_slab_ang": ["N 2.04", "Ta 2.59, Ta 2.59, N 2.82", "N 2.04", "Ta 2.58, Ta 2.58, N 2.83"], "heights_over_the_clean_slab's_highest_atom_but_H_ang": [1.65, 2.01, 1.65, 1.98], "largest_move_of_a_slab_atom_but_H_ang": 0.35, "bader_charge_e": -1.13, "atoms'_Hirshfeld_moments_muB": [0.0, 0.0, 0.0, 0.0], "moment_of_the_cell_muB": 0.0, "work_function_eV": 3.91, "binding_within_the_cluster_lifted_off_and_frozen_eV": 11.64, "binding_of_that_frozen_cluster_to_the_slab_eV": 12.32, "distance_to_its_periodic_image_ang": 7.8, "atoms_from_its_middle_ang": ["Ru 0.00 2.30 -0.17", "Ru 1.19 0.00 0.19", "Ru 0.00 -2.30 -0.17", "Ru -1.20 0.00 0.16"], "nearest_slab_atoms_ang": ["N 0.01 3.19 -2.01", "N 0.01 -3.19 -2.01", "Ta -1.54 -1.47 -1.93", "Ta -1.54 1.47 -1.93", "Ta 1.58 1.47 -1.91", "Ta 1.58 -1.47 -1.91", "N 0.04 0.00 -2.39", "N 3.20 0.00 -2.04", "N -3.18 0.00 -2.12"]}, "heaped": {"shape": "three-dimensional", "raised_atoms": 1, "distances_between_neighbours_ang": [2.37, 2.43, 2.43, 2.66, 2.67], "each_atom's_nearest_in_the_slab_ang": ["N 2.01", "Ta 3.31", "N 1.96", "N 2.00"], "heights_over_the_clean_slab's_highest_atom_but_H_ang": [1.5, 3.1, 1.48, 1.51], "largest_move_of_a_slab_atom_but_H_ang": 0.48, "bader_charge_e": -1.04, "atoms'_Hirshfeld_moments_muB": [0.0, 0.0, 0.0, 0.0], "moment_of_the_cell_muB": 0.0, "work_function_eV": 3.91, "binding_within_the_cluster_lifted_off_and_frozen_eV": 12.16, "binding_of_that_frozen_cluster_to_the_slab_eV": 11.53, "distance_to_its_periodic_image_ang": 9.7, "atoms_from_its_middle_ang": ["Ru -1.67 -0.90 -0.40", "Ru -0.23 0.23 1.20", "Ru 0.99 -1.00 -0.42", "Ru 0.91 1.67 -0.39"], "nearest_slab_atoms_ang": ["N 1.09 -1.07 -2.37", "N 1.16 2.03 -2.34", "N -2.06 -1.17 -2.35", "Ta -0.58 0.58 -2.07", "Ta -0.38 -2.72 -2.03", "Ta 2.74 0.39 -2.05", "Ta 2.64 -2.64 -2.17", "Ta -0.37 3.62 -2.21", "Ta -3.61 0.42 -2.22", "Ta 2.65 3.57 -2.23", "Ta -3.58 -2.69 -2.24"]}}, "lone_adatom": {"binding_against_the_free_atom_eV": {"PBEsol": 5.42, "r²SCAN+rVV10": 4.48, "RPBE": 3.95}, "in_PBEsol": {"each_atom's_nearest_in_the_slab_ang": ["N 1.94"], "heights_over_the_clean_slab's_highest_atom_but_H_ang": [1.36], "largest_move_of_a_slab_atom_but_H_ang": 0.31, "bader_charge_e": -0.41, "atoms'_Hirshfeld_moments_muB": [0.0], "moment_of_the_cell_muB": 0.0, "work_function_eV": 3.42}}, "free_atom's_unpaired_electrons": {"PBEsol": 4.0, "r²SCAN+rVV10": 4.0, "RPBE": 4.0}, "bulk_metal_cohesive_energy_eV": {"PBEsol": 7.77, "r²SCAN+rVV10": 6.67, "RPBE": 5.98}, "clean_slab_in_PBEsol": {"work_function_eV": 3.39}, "other_runs": "Those of the lone adatom, the clean slab and the other references are in this pair's record of two atoms, and each smaller cluster's in its own.", "notes_on_the_results": {"doubts": ["With 1 Ru a reacted structure lies lower in PBEsol, so the intact ones that the energies use are only metastable.", "The program questioned the state or energy of the flat cluster in r²SCAN+rVV10 (unconfirmed_state).", "The clean slab is magnetic in r²SCAN+rVV10, which may be an artefact, and the energies there include whatever of that magnetism the metal quenches."]}, "run_times": ["relaxations with a learned potential, and not DFT, 5 runs (100 atoms): 2 to 22 s each on one shared H100.", "search for a cluster's structures on the learned potential PET-MAD-S v1.6.0 (100 atoms): 641 s on 8 vCPUs (AMD EPYC).", "search for a cluster's structures on the learned potential PET-OMat-S v1.0.0 (100 atoms): 375 s on 8 vCPUs (AMD EPYC).", "PBEsol points of a first look at a cluster, in the DFT code, 9 runs (100 atoms): 133 to 209 s each on 16 vCPUs (AMD EPYC).", "PBEsol points of a first look at a cluster (first steps chosen on PET-MAD-S v1.6.0, corrected to them), in the DFT code, 6 runs (100 atoms): 162 to 366 s each on 16 vCPUs (AMD EPYC).", "PBEsol points of a first look at a cluster (first steps chosen on PET-OMat-S v1.0.0, corrected to them), in the DFT code, 7 runs (100 atoms): 175 to 277 s each on 16 vCPUs (AMD EPYC).", "PBEsol points that relax a cluster (first steps chosen on PET-OMat-S v1.0.0, corrected to them), in the DFT code, 4 runs (100 atoms): 323 to 508 s each on 8 vCPUs (AMD EPYC).", "PBEsol points that relax a cluster, in the DFT code, 3 runs (100 atoms): 179 to 325 s each on 8 vCPUs (AMD EPYC).", "PBEsol points that relax a cluster (first steps chosen on PET-MAD-S v1.6.0, corrected to them), in the DFT code, 2 runs (100 atoms): 268 to 302 s each on 8 vCPUs (AMD EPYC).", "PBEsol points that relax a cluster, with the search for lower states (first steps chosen on PET-OMat-S v1.0.0, corrected to them), in the DFT code (100 atoms): 633 s on 32 vCPUs (AMD EPYC).", "PBEsol points that relax a cluster, with the search for lower states (first steps chosen on PET-MAD-S v1.6.0, corrected to them), in the DFT code (100 atoms): 526 s on 32 vCPUs (AMD EPYC).", "r²SCAN+rVV10 points that relax a cluster, with the search for lower states (first steps chosen on PET-OMat-S v1.0.0, corrected to them), in the DFT code (100 atoms): 5,704 s on 32 vCPUs (AMD EPYC).", "RPBE points that relax a cluster, with the search for lower states (first steps chosen on PET-OMat-S v1.0.0, corrected to them), in the DFT code (100 atoms): 1,682 s on 32 vCPUs (Intel Xeon).", "PBEsol single points of a cluster lifted off its slab, with the search for lower states, in the DFT code, 2 runs (4 atoms): 49 to 52 s each on 8 vCPUs (AMD EPYC).", "r²SCAN+rVV10 points that relax a cluster, with the search for lower states (first steps chosen on PET-MAD-S v1.6.0, corrected to them), in the DFT code (100 atoms): 4,224 s on 32 vCPUs (AMD EPYC).", "RPBE points that relax a cluster, with the search for lower states (first steps chosen on PET-MAD-S v1.6.0, corrected to them), in the DFT code (100 atoms): 6,454 s on 32 vCPUs (AMD EPYC)."]}